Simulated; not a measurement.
{"property": "segregation of a dopant, solute or vacancy to a planar fault", "host": "NiAl", "host_structure": "B2", "fault": "antiphase boundary on (1 1 0), with a shift of 1/2[1 -1 1]", "guest": "Mg on a site of Al", "series": ["Guests on sites of Al at the antiphase boundary on (1 1 0), with a shift of 1/2[1 -1 1] in B2 NiAl"], "definition": "A segregation energy is that of the cell with the guest at a site, less that with it at the reference, 11.2 Å from the fault's middle. A negative one means that the fault binds the guest. As the clean fault relaxed, its two sides moved 0.8 Å sideways from the ideal structure's.", "method": "r²SCAN, with plane waves and PAW, in a fixed periodic cell of 144 sites, in which the faults lie 24 Å apart and the guest 8.1 Å from its images. The learned potential PET-MAD, which knows no charge, relaxed 15 starts, with the guest or its neighbours pushed off each site. r²SCAN relaxed every atom, from each ideal site, keeping each start's symmetry. The plane waves faded out smoothly about a cutoff of 480 eV, with Gaussian smearing of 0.2 eV, and energies are taken to zero width. It was relaxed on 3×3×1 k-points, and its energy is on 9×8×2. The DFT code's search for lower electronic states ran on each final structure, on the coarser mesh, and included magnetic ones. PBEsol and RPBE repeated the main sites as single points on r²SCAN's structures, at 360 and 360 eV. The structures were scaled by 0.999 for PBEsol and 1.018 for RPBE, which brings the pure host to that functional's own volume. There is no spin–orbit coupling, and no vibration or temperature. Neighbours are listed out to 3.03 Å, or to 1.22 times the nearest one's distance if that is more.", "known_errors": "These segregation energies haven't been checked against measurements. Wider or longer cells, or denser k-meshes, moved the energies of ten substitutional solutes in nonmagnetic elemental metals by 0.005 eV (5%) on average, and at most by 0.02. Larger cells weren't tried in compounds. A search with three times the starts and no symmetry changed one of 13 cases drawn at random, none of them an interstitial, by over 0.01 eV. That was Ni in TiN, by 0.06, which can leave its site in several directions. A metal's expansion is an estimate, corrected by the finer mesh's stress and a guessed stiffness, and can differ by 0.05 Å from its relaxed structure's.", "segregation_energy_on_the_site_nearest_the_fault's_middle_eV": {"r2SCAN": 0.011, "PBEsol": 0.018, "RPBE": 0.025}, "agreement": "The methods agree on the sign. They span 0.014, or 78% of their mean size.", "lowest_site_near_the_fault": {"height_ang": -5.09, "segregation_energy_eV": {"r2SCAN": 0.006, "PBEsol": 0.007, "RPBE": 0.007}}, "sites": [{"height_ang": -1.08, "segregation_energy_eV": {"r2SCAN": 0.011, "PBEsol": 0.018, "RPBE": 0.025}, "r2SCAN": {"without_the_guest": {"neighbours_ang": "2 Ni at 2.449, 2 Ni at 2.477, 2 Ni at 2.484, 1 Ni at 2.497, 2 Al at 2.736, 2 Al at 2.827, 2 Al at 2.864", "bader_charge_e": 1.84}, "neighbours_ang": "2 Ni at 2.532, 2 Ni at 2.543, 3 Ni at 2.558, 2 Al at 2.742, 1 Al at 2.833, 1 Al at 2.840, 2 Al at 2.864", "move_off_the_site_ang": 0.02, "bader_charge_e": 1.58, "segregation_on_the_coarser_mesh_eV": 0.037}}, {"height_ang": -3.05, "segregation_energy_eV": {"r2SCAN": 0.04, "PBEsol": 0.038, "RPBE": 0.039}, "r2SCAN": {"without_the_guest": {"neighbours_ang": "2 Ni at 2.468, 6 Ni at 2.481, 2 Al at 2.827, 3 Al at 2.863, 1 Al at 2.890", "bader_charge_e": 1.96}, "neighbours_ang": "5 Ni at 2.542, 2 Ni at 2.547, 1 Ni at 2.550, 2 Al at 2.827, 1 Al at 2.853, 2 Al at 2.862, 1 Al at 2.882", "move_off_the_site_ang": 0.01, "bader_charge_e": 1.6, "segregation_on_the_coarser_mesh_eV": 0.061}}, {"height_ang": -5.09, "segregation_energy_eV": {"r2SCAN": 0.006, "PBEsol": 0.007, "RPBE": 0.007}, "r2SCAN": {"without_the_guest": {"neighbours_ang": "4 Ni at 2.478, 4 Ni at 2.482, 3 Al at 2.859, 2 Al at 2.864, 1 Al at 2.890", "bader_charge_e": 1.93}, "neighbours_ang": "2 Ni at 2.541, 4 Ni at 2.549, 2 Ni at 2.552, 1 Al at 2.850, 2 Al at 2.857, 2 Al at 2.864, 1 Al at 2.889", "move_off_the_site_ang": 0.01, "bader_charge_e": 1.6, "segregation_on_the_coarser_mesh_eV": 0.015}}, {"height_ang": -9.14, "segregation_energy_eV": {"r2SCAN": 0.005}, "r2SCAN": {"without_the_guest": {"neighbours_ang": "8 Ni at 2.479, 5 Al at 2.864, 1 Al at 2.869", "bader_charge_e": 1.94}, "neighbours_ang": "6 Ni at 2.546, 2 Ni at 2.550, 3 Al at 2.860, 2 Al at 2.863, 1 Al at 2.868", "move_off_the_site_ang": 0.0, "bader_charge_e": 1.6, "segregation_on_the_coarser_mesh_eV": 0.01}}, {"height_ang": -11.16, "role": "the reference", "stands_at_eV": 0.0, "r2SCAN": {"without_the_guest": {"neighbours_ang": "8 Ni at 2.481, 6 Al at 2.864", "bader_charge_e": 1.94}, "neighbours_ang": "4 Ni at 2.546, 4 Ni at 2.553, 6 Al at 2.861", "move_off_the_site_ang": 0.0, "bader_charge_e": 1.6}}], "relaxation_volume_at_the_reference_from_the_cell's_pressure_r2SCAN_ang3": 3.2, "clean_fault_r2SCAN": {"energy_mJ_per_m2": 550, "expansion_along_the_normal_ang": 0.09, "volume_for_each_site_ang3": 11.79}, "perfect_crystal_r2SCAN": {"space_group": "Pm-3m (221)", "unstrained_cell_to_which_the_indices_refer": {"a_ang": 2.864, "b_ang": 2.864, "c_ang": 2.864, "alpha": 90.0, "beta": 90.0, "gamma": 90.0}, "bulk_modulus_at_fixed_shape_and_sites_GPa": 176}, "structures_r2SCAN": {"about": "The atoms are those nearest the guest, in Å from it, with z along the fault's normal.", "cell_ang": [[0.0, 8.1, 0.0], [-8.592, 0.0, 0.0], [-1.432, -2.842, 24.389]], "at_a_height_of_-1.08_ang": ["Mg 0.000 0.000 0.000", "Ni -1.461 0.005 -2.068", "Ni 1.461 0.004 -2.068", "Ni -1.480 2.068 0.008", "Ni 1.481 2.068 0.008", "Ni -1.487 -2.080 0.021", "Ni 1.488 -2.080 0.021", "Ni 0.000 1.283 2.214", "Al -1.448 -0.785 2.192", "Al 1.450 -0.785 2.191", "Al 0.000 -2.022 -1.984", "Al 0.000 2.027 -1.989", "Al 2.864 0.000 -0.036", "Al -2.864 0.000 -0.036", "Ni 0.001 -2.774 2.127", "Ni -2.844 1.251 2.130", "Ni 2.845 1.251 2.130", "Al -2.864 -2.021 -2.001", "Al 2.865 -2.021 -2.001", "Al 2.869 2.027 -2.006", "Al -2.869 2.027 -2.005", "Al 0.000 0.026 -4.048", "Al 0.000 4.052 -0.029", "Al -1.428 3.285 2.176", "Al 1.430 3.285 2.176", "Ni 0.002 -0.772 4.169", "Ni -2.879 -2.806 2.152", "Ni 2.881 -2.805 2.152", "Al -1.439 1.250 4.163", "Al 1.441 1.251 4.163"], "at_the_reference": ["Mg 0.000 0.000 0.000", "Ni -1.475 2.076 0.003", "Ni -1.474 -2.076 0.003", "Ni 1.475 2.076 0.002", "Ni 1.474 -2.076 0.003", "Ni -1.473 -0.003 2.085", "Ni 1.473 -0.003 2.085", "Ni -1.474 0.001 -2.085", "Ni 1.474 0.001 -2.085", "Al 0.000 -2.020 -2.023", "Al 0.000 2.020 2.024", "Al 0.000 2.022 -2.023", "Al 0.000 -2.022 2.024", "Al 2.863 0.000 0.001", "Al -2.863 0.000 0.001", "Al 0.000 4.050 0.001", "Al 2.867 2.023 2.032", "Al 2.867 -2.023 -2.030", "Al -2.867 2.023 2.032", "Al -2.867 -2.023 -2.030", "Al 2.867 2.025 -2.030", "Al -2.867 2.025 -2.030", "Al 2.867 -2.025 2.031", "Al -2.866 -2.025 2.032", "Al 0.000 0.002 -4.057", "Al 0.000 0.005 4.062"]}, "run_times": ["r²SCAN relaxation of the perfect crystal, in the DFT code (2 atoms): 16 s on 8 vCPUs (AMD EPYC).", "a search of a boundary's structures on the learned potential PET-MAD (24 atoms): 40 s on 16 vCPUs (AMD EPYC).", "r²SCAN relaxation of a fault, with single points of it and of the perfect crystal, in the DFT code (24 atoms): 543 s on 16 vCPUs (AMD EPYC).", "a search of a guest's sites and forms on the learned potential PET-MAD (144 atoms): 30 s on 16 vCPUs (Intel Xeon).", "r²SCAN runs of the wide cell without a guest, in the DFT code, 2 runs (144 atoms): 312 to 497 s each on 16 vCPUs (AMD EPYC).", "r²SCAN relaxation and single point of a guest at one site, in the DFT code, 5 runs (144 atoms): 815 to 1,620 s each on 32 vCPUs (AMD EPYC, Intel Xeon).", "PBEsol search for the perfect crystal's volume, in the DFT code (2 atoms): 5 s on 8 vCPUs (AMD EPYC).", "PBEsol single points on r²SCAN's structures, in the DFT code, 4 runs (144 atoms): 594 to 686 s each on 16 vCPUs (AMD EPYC).", "RPBE search for the perfect crystal's volume, in the DFT code (2 atoms): 7 s on 8 vCPUs (AMD EPYC).", "RPBE single points on r²SCAN's structures, in the DFT code, 4 runs (144 atoms): 683 to 1,021 s each on 16 vCPUs (AMD EPYC, Intel Xeon)."]}